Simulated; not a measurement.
{"series": "Local modes of Si_Hf–O_i in monoclinic HfO₂, by charge", "what_changes": "the charge", "about": "These values are gathered from the members' own records, and the series may have further members that aren't given here. A pair of members is compared in the methods that have both. The methods disagree on it if two put it in opposite orders, each by more than any stated margin, and it's otherwise too close to tell if one is within that margin. Signs are counted likewise. A percentage is null where the mean size is within the margin. Agreement between methods doesn't show that they're right.", "quantities": [{"quantity": "the harmonic wavenumber of the highest local vibrational mode of the defect's light atoms and their neighbours, in cm⁻¹", "methods_and_checks": ["Plane-wave PAW DFT in VASP, by finite displacements, in cells of 64 to 224 sites. Each method relaxes the defect itself, on one fixed lattice. A mode counts as local only outside the host's phonon bands, so a defect with none may still vibrate faster than one whose mode lies in a gap between them. Another method's value is for the mode that is highest in r²SCAN, though it may not be that method's own highest. It's r²SCAN's value times their ratio, which may be from a smaller cell or fewer k-points. A small v is a vacancy. For modes of heavier atoms, r²SCAN passed a check against 45 measured lines in semiconductors, with none in an oxide. It found no mode for one. Its harmonic values of the rest were 2.0% off on average and 9% at worst, and its changes between defects in one host were 8% off, with the right sign in 269 of the 270 that were over 3%. HSE06 was about 2% off, and PBEsol and RPBE 3 to 4% too low."], "members": [{"member": "-2", "note": "In r²SCAN it lies 18% above the host's phonon bands. The light atom with the largest share is Si (15%), which is nearest to O at 1.64 Å and O at 1.65 Å.", "r²SCAN": 972.0, "HSE06": 976.0, "PBEsol": 940.0, "RPBE": 951.0}, {"member": "0", "note": "In r²SCAN it lies 20% above the host's phonon bands. The light atom with the largest share is O (46%), which is nearest to O at 1.44 Å and Si at 1.83 Å.", "r²SCAN": 981.0, "HSE06": 1087.0, "PBEsol": 947.0, "RPBE": 936.0}, {"member": "+1", "note": "In r²SCAN it lies 29% above the host's phonon bands. The light atom with the largest share is O (49%), which is nearest to O at 1.35 Å and Si at 1.82 Å.", "r²SCAN": 1056.0, "HSE06": 1236.0, "PBEsol": 1030.0, "RPBE": 1002.0}], "agreement": {"margin": 10.0, "all methods": {"on_each_member's_sign": {"agree": 3, "disagree": 0}, "on_each_pair's_order": {"agree": 2, "disagree": 1}}, "HSE06 against r²SCAN": {"on_each_member's_sign": {"agree": 3, "disagree": 0}, "on_each_pair's_order": {"agree": 2, "disagree": 0, "too_close_to_tell": 1}, "mean_difference": 96.7, "mean_absolute_difference_as_percent_of_the_mean_size": 9.6, "mean_absolute_difference_in_changes_between_members_as_percent_of_their_mean_size": 209.5}, "PBEsol against r²SCAN": {"on_each_member's_sign": {"agree": 3, "disagree": 0}, "on_each_pair's_order": {"agree": 2, "disagree": 0, "too_close_to_tell": 1}, "mean_difference": -30.7, "mean_absolute_difference_as_percent_of_the_mean_size": 3.1, "mean_absolute_difference_in_changes_between_members_as_percent_of_their_mean_size": 9.5}, "RPBE against r²SCAN": {"on_each_member's_sign": {"agree": 3, "disagree": 0}, "on_each_pair's_order": {"agree": 2, "disagree": 0, "too_close_to_tell": 1}, "mean_difference": -40.0, "mean_absolute_difference_as_percent_of_the_mean_size": 4.0, "mean_absolute_difference_in_changes_between_members_as_percent_of_their_mean_size": 39.3}}}]}